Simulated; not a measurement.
{"subject": "Diffusion of the Si interstitial along the coincidence interface of B20 CoSi(001) with TiN(001)", "series": ["Interstitials diffusing along the coincidence interface of B20 CoSi(001) with TiN(001), in which the moving element changes", "Diffusion of the Si interstitial along interfaces of CoSi (B20), in which the liner or cap changes"], "method": "Plane-wave PAW r²SCAN, at a cutoff of 510 eV, with no spin–orbit coupling, zero-point energy, tunnelling or entropy. The periodic cell has 168 sites and one defect, 8.8 Å from its images. Its size is fixed, as are the atoms at its second interface, 13.8 Å away through the CoSi and 9.1 Å on the other side. The perfect crystal's cell has 128 sites, and meshes that are about as dense. The perfect crystal's lowest form was also relaxed in r²SCAN in a cell of 432 sites. That changes its lowest energy by -0.32 eV in r²SCAN, and the segregation energies count from there. PBEsol and RPBE take r²SCAN's change. The perfect crystal's barriers are still the smaller cell's. A learned potential proposed the defect's forms and the hops between them, some of several atoms at once, from 4.5 Å into the CoSi, where heights are negative, to 1.0 Å beyond the interface. An optimiser of ours then relaxed on r²SCAN's forces the forms that might be lowest, and the forms and saddles of the lowest routes, aiming at 0.03 eV/Å, on 5 k-points and with a Gaussian smearing of 0.25 eV. Those runs had no spin. Hops in which atoms pass from site to site in a ring round the cell, or that take an antisite about half its width from the rest of the defect, were left out. Each relaxed hop was traced from end to end, in steps that move no atom by more than about 1 Å, so a short one may have no points but its ends and its top. No frequencies were calculated. Each energy is a single point on 33 k-points, with a search for lower electronic states, extrapolated from a smearing of 0.15 eV. There the program solves a few k-points and interpolates to the rest, and the search's trials take a coarser mesh. The other methods are such single points on r²SCAN's deciding structures, on 33 k-points, scaled to their own volume of CoSi: PBEsol (480 eV, lengths × 1.0007) and RPBE (480 eV, lengths × 1.0174). Lengths, charges and moments are r²SCAN's. A route is a chain of hops that carries the defect on without end, at least partly along the named direction, and its migration barrier is its highest point over that defect's lowest form. Forms with Si on the other element's site, beside an extra atom of that, were sought too, and a barrier counts from one if it's lowest. Hops to them weren't sought systematically, though any that turned up count, and that atom wasn't followed away. The clean interface has the crystal's composition, and a strongly bound defect may mean that a real one doesn't. Each migration barrier counts from the lowest state in its own cell, so where the interface binds the mover it can have a higher one than the crystal and still carry more.", "known_errors": "In random cases without a gap, a second search, twice as hard and on another potential, changed the easiest direction's value by 0.03 eV on average (2% of the mean value), and by over 0.1 eV in 4 of 32, and the other direction's by 0.02 eV on average (1% of the mean value), and by over 0.1 eV in 3 of 32. In tests, mostly of metals' grain boundaries, a new search in a cell of about twice the area changed the easiest direction's value by 0.15 eV on average (8% of the mean value), and by over 0.1 eV in 7 of 12, and the other direction's by 0.13 eV on average (6% of the mean value), and by over 0.1 eV in 3 of 11. One ordered boundary or interface at 0 K isn't a real one, which is more disordered and has many routes. ", "lab_check": "This sort missed its lab check, of activation energies along wires' interfaces. Differences between liners or caps were off by 0.39 eV, or 128% of their measured size. Real liners and caps are often amorphous, and ours are crystals.", "clean_interface": {"method": "r²SCAN", "surface_cells_of_wire_and_partner": [4, 9], "angle_between_their_shortest_lattice_vectors_deg": 0.0, "wire_strain_percent": 0, "partner_principal_strains_percent": [-2.4, -2.4], "wire_thickness_A": 13.8, "partner_thickness_A": 9.1, "wire_atoms_in_a_full_layer": 16, "wire_atoms_added_at_the_interface": 0, "wires_outer_layers": [{"atoms": 16, "spacing_from_the_partners_first_layer_A": 2.68}], "pairs_across_the_interface": {"Co-N": {"shortest_A": 2.12, "within_2.36_A": {"pairs_per_nm2": 2.6, "mean_A": 2.17}}, "Co-Ti": {"shortest_A": 2.52, "within_3.43_A": {"pairs_per_nm2": 20.8, "mean_A": 2.92}}, "Si-N": {"shortest_A": 2.31}, "Si-Ti": {"shortest_A": 2.54, "within_3.25_A": {"pairs_per_nm2": 14.3, "mean_A": 2.78}}}, "work_of_separation_J_m2": 1.19, "work_of_parting_one_layer_within_the_wire_J_m2": 2.92, "doubts": ["Some of these results are doubtful; see the notes after them."], "found_by": "learned potentials' searches over translations and the number of the wire's formula units, with the lowest forms relaxed in r²SCAN. The orientation and termination were chosen, and the interface was kept sharp.", "notes_on_the_results": {"doubts": ["It has an electronic state 0.11 eV a cell below the one in which it was relaxed."]}}, "doubts": ["Some of these results are doubtful; see the notes after them."], "in_the_perfect_crystal": [{"defect": "the Si interstitial", "searched": {"PET-MAD": {"starts": 164, "forms": 5, "paths": 324}, "r²SCAN": {"forms": 5, "paths": 11, "further_tops_looked_at": 16}}, "forms": [{"form": "A", "antisites": ["Si on Co"], "atoms_between_sites": ["Co"], "Si_atom_farthest_off_a_site": {"neighbours_A": {"Co": [2.04, 2.46, 2.46, 2.46], "Si": [2.27, 2.43, 2.43, 2.43]}, "next_atom_beyond_those_A": 2.78, "Voronoi_volume_A3": 10.9, "from_the_nearest_Si_site_A": 2.07, "Bader_charge_e": 0.74}, "host_atoms_well_off_their_sites": 2, "over_the_lowest_form_eV": {"r²SCAN": 0.0}}, {"form": "B", "atoms_between_sites": ["Si"], "Si_atom_farthest_off_a_site": {"neighbours_A": {"Co": [2.12, 2.32, 2.32, 2.32, 2.47, 2.47, 2.47], "Si": [2.15, 2.15, 2.15]}, "next_atom_beyond_those_A": 3.4, "Voronoi_volume_A3": 8.9, "from_the_nearest_Si_site_A": 1.57}, "host_atoms_well_off_their_sites": 1, "over_the_lowest_form_eV": {"r²SCAN": 0.55}}, {"form": "C", "atoms_between_sites": ["Si", "Si"], "Si_atom_farthest_off_a_site": {"neighbours_A": {"Co": [2.14, 2.21, 2.26, 2.37, 2.38, 2.38], "Si": [2.14, 2.17, 2.19]}, "next_atom_beyond_those_A": 2.99, "Voronoi_volume_A3": 9.0, "from_the_nearest_Si_site_A": 1.23}, "host_atoms_well_off_their_sites": 2, "over_the_lowest_form_eV": {"r²SCAN": 0.59}}, {"form": "D", "antisites": ["Si on Co"], "atoms_between_sites": ["Co"], "Si_atom_farthest_off_a_site": {"neighbours_A": {"Co": [2.03, 2.29, 2.37, 2.42, 2.55], "Si": [2.21, 2.41, 2.44, 2.63, 2.65, 2.66]}, "next_atom_beyond_those_A": 3.22, "Voronoi_volume_A3": 10.2, "from_the_nearest_Si_site_A": 1.82}, "host_atoms_well_off_their_sites": 2, "over_the_lowest_form_eV": {"r²SCAN": 0.75}}, {"form": "E", "antisites": ["Si on Co"], "atoms_between_sites": ["Co", "Si"], "Si_atom_farthest_off_a_site": {"neighbours_A": {"Co": [2.03, 2.2, 2.33, 2.6], "Si": [2.27, 2.43, 2.46, 2.5, 2.51]}, "next_atom_beyond_those_A": 2.85, "Voronoi_volume_A3": 10.3, "from_the_nearest_Si_site_A": 1.98, "Bader_charge_e": 0.61}, "host_atoms_well_off_their_sites": 3, "over_the_lowest_form_eV": {"r²SCAN": 0.78}}], "main_hops": [{"hop": 1, "between_forms": ["C", "C"], "atoms_that_move_A": [["Si", 0.78]], "Si_at_the_top": {"neighbours_A": {"Co": [2.06, 2.08, 2.42, 2.44, 2.47, 2.56], "Si": [2.14, 2.31, 2.33]}, "next_atom_beyond_those_A": 2.69, "Voronoi_volume_A3": 9.6}, "top": "Its higher end, as no barrier was found between the two.", "top_over_its_two_ends_eV": {"r²SCAN": [0.0, 0.0]}, "top_over_the_lowest_form_eV": {"r²SCAN": 0.59}}, {"hop": 2, "between_forms": ["C", "C"], "atoms_that_move_A": [["Si", 1.22], ["Si", 1.15], ["Si", 1.08]], "Si_at_the_top": {"neighbours_A": {"Co": [2.12, 2.13, 2.21, 2.26, 2.43], "Si": [2.12, 2.15, 2.19]}, "next_atom_beyond_those_A": 2.77, "Voronoi_volume_A3": 8.8}, "top_over_its_two_ends_eV": {"r²SCAN": [0.22, 0.22]}, "top_over_the_lowest_form_eV": {"r²SCAN": 0.8}}], "lowest_route_in_any_direction": {"hops_in_a_repeat": 4, "repeat_A": 4.38, "highest_hop": 2, "migration_barrier_eV": {"r²SCAN": 0.8, "PBEsol": 0.77, "RPBE": 0.69}}}], "at_the_interface": [{"defect": "the Si interstitial", "searched": {"PET-MAD": {"starts": 384, "forms": 89, "paths": 1727}, "r²SCAN": {"forms": 38, "paths": 13, "further_tops_looked_at": 27}}, "forms": [{"form": "A", "atoms_between_sites": ["Si"], "Si_atom_farthest_off_a_site": {"height_A": -0.37, "neighbours_A": {"N": [1.74]}, "next_atom_beyond_those_A": 2.23, "Voronoi_volume_A3": 10.6, "from_the_nearest_Si_site_A": 1.63, "Bader_charge_e": 0.55, "moment_muB": -0.0}, "host_atoms_well_off_their_sites": 1, "over_the_lowest_form_eV": {"r²SCAN": 0.0}}, {"form": "B", "atoms_between_sites": ["Si"], "Si_atom_farthest_off_a_site": {"height_A": -0.37, "neighbours_A": {"N": [1.74]}, "next_atom_beyond_those_A": 2.23, "Voronoi_volume_A3": 10.6, "from_the_nearest_Si_site_A": 1.63, "Bader_charge_e": 0.55, "moment_muB": -0.0}, "host_atoms_well_off_their_sites": 1, "over_the_lowest_form_eV": {"r²SCAN": 0.0}}, {"form": "C", "antisites": ["Si on Co"], "atoms_between_sites": ["Co"], "Si_atom_farthest_off_a_site": {"height_A": -1.24, "neighbours_A": {"Co": [2.37, 2.49, 2.53, 2.71], "Si": [2.42, 2.43, 2.55, 2.61, 2.64], "Ti": [2.65, 2.93], "N": [2.77]}, "next_atom_beyond_those_A": 3.37, "Voronoi_volume_A3": 12.5, "from_the_nearest_Si_site_A": 2.14, "Bader_charge_e": 0.03, "moment_muB": -0.0}, "host_atoms_well_off_their_sites": 2, "over_the_lowest_form_eV": {"r²SCAN": 0.04}}, {"form": "D", "atoms_between_sites": ["Co", "Si", "Si"], "Si_atom_farthest_off_a_site": {"height_A": -0.51, "neighbours_A": {"N": [1.79]}, "next_atom_beyond_those_A": 2.22, "Voronoi_volume_A3": 10.6, "from_the_nearest_Si_site_A": 1.49, "Bader_charge_e": 0.62, "moment_muB": -0.0}, "host_atoms_well_off_their_sites": 3, "over_the_lowest_form_eV": {"r²SCAN": 0.12}}, {"form": "E", "atoms_between_sites": ["Co", "Si", "Si"], "Si_atom_farthest_off_a_site": {"height_A": -0.53, "neighbours_A": {"N": [1.8]}, "next_atom_beyond_those_A": 2.21, "Voronoi_volume_A3": 10.7, "from_the_nearest_Si_site_A": 1.48, "Bader_charge_e": 0.63, "moment_muB": -0.0}, "host_atoms_well_off_their_sites": 3, "over_the_lowest_form_eV": {"r²SCAN": 0.14}}, {"form": "F", "antisites": ["Si on Co"], "atoms_between_sites": ["Co"], "Si_atom_farthest_off_a_site": {"height_A": -1.3, "neighbours_A": {"Co": [2.21, 2.42, 2.57, 2.69], "Si": [2.45, 2.5, 2.52, 2.53, 2.67], "Ti": [2.77]}, "next_atom_beyond_those_A": 2.97, "Voronoi_volume_A3": 12.6, "from_the_nearest_Si_site_A": 2.1, "Bader_charge_e": 0.02, "moment_muB": -0.01}, "host_atoms_well_off_their_sites": 2, "over_the_lowest_form_eV": {"r²SCAN": 0.19}}, {"form": "G", "atoms_between_sites": ["Si"], "Si_atom_farthest_off_a_site": {"height_A": -0.38, "neighbours_A": {"N": [1.75]}, "next_atom_beyond_those_A": 2.23, "Voronoi_volume_A3": 10.5, "from_the_nearest_Si_site_A": 1.63, "Bader_charge_e": 0.56, "moment_muB": -0.0}, "host_atoms_well_off_their_sites": 1, "over_the_lowest_form_eV": {"r²SCAN": 0.23}}, {"form": "H", "antisites": ["Si on Co"], "atoms_between_sites": ["Co"], "Si_atom_farthest_off_a_site": {"height_A": -1.29, "neighbours_A": {"Co": [2.26, 2.48, 2.53, 2.67], "Si": [2.42, 2.43, 2.46, 2.5, 2.61], "Ti": [2.63], "N": [2.97]}, "next_atom_beyond_those_A": 3.35, "Voronoi_volume_A3": 12.2, "from_the_nearest_Si_site_A": 2.08, "Bader_charge_e": -0.08, "moment_muB": 0.0}, "host_atoms_well_off_their_sites": 2, "over_the_lowest_form_eV": {"r²SCAN": 0.26}}, {"form": "I", "atoms_between_sites": ["Si"], "Si_atom_farthest_off_a_site": {"height_A": -0.37, "neighbours_A": {"N": [1.73]}, "next_atom_beyond_those_A": 2.19, "Voronoi_volume_A3": 10.6, "from_the_nearest_Si_site_A": 1.57, "moment_muB": -0.0}, "host_atoms_well_off_their_sites": 1, "over_the_lowest_form_eV": {"r²SCAN": 0.32}}, {"form": "J", "antisites": ["Si on Co"], "atoms_between_sites": ["Co"], "Si_atom_farthest_off_a_site": {"height_A": -0.63, "neighbours_A": {"N": [1.87]}, "next_atom_beyond_those_A": 2.29, "Voronoi_volume_A3": 12.3, "from_the_nearest_Si_site_A": 2.15, "Bader_charge_e": 0.58, "moment_muB": 0.0}, "host_atoms_well_off_their_sites": 2, "over_the_lowest_form_eV": {"r²SCAN": 0.33}}, {"form": "K", "atoms_between_sites": ["Si"], "Si_atom_farthest_off_a_site": {"height_A": -0.36, "neighbours_A": {"N": [1.78], "Co": [2.08]}, "next_atom_beyond_those_A": 2.3, "Voronoi_volume_A3": 10.8, "from_the_nearest_Si_site_A": 2.12, "Bader_charge_e": 0.84, "moment_muB": 0.0}, "host_atoms_well_off_their_sites": 1, "over_the_lowest_form_eV": {"r²SCAN": 0.71}}, {"form": "L", "atoms_between_sites": ["Si", "Si"], "Si_atom_farthest_off_a_site": {"height_A": -0.45, "neighbours_A": {"N": [1.77], "Co": [2.09]}, "next_atom_beyond_those_A": 2.3, "Voronoi_volume_A3": 12.0, "from_the_nearest_Si_site_A": 1.58, "Bader_charge_e": 1.04, "moment_muB": -0.01}, "host_atoms_well_off_their_sites": 2, "over_the_lowest_form_eV": {"r²SCAN": 0.8}}, {"form": "M", "atoms_between_sites": ["Si"], "Si_atom_farthest_off_a_site": {"height_A": -0.34, "neighbours_A": {"N": [1.76], "Co": [2.1, 2.16]}, "next_atom_beyond_those_A": 2.4, "Voronoi_volume_A3": 10.4, "from_the_nearest_Si_site_A": 2.29, "Bader_charge_e": 0.87, "moment_muB": 0.0}, "host_atoms_well_off_their_sites": 1, "over_the_lowest_form_eV": {"r²SCAN": 0.81}}, {"form": "N", "atoms_between_sites": ["Si"], "Si_atom_farthest_off_a_site": {"height_A": -0.34, "neighbours_A": {"N": [1.75], "Co": [2.08]}, "next_atom_beyond_those_A": 2.34, "Voronoi_volume_A3": 10.4, "from_the_nearest_Si_site_A": 1.72, "Bader_charge_e": 0.81, "moment_muB": 0.0}, "host_atoms_well_off_their_sites": 1, "over_the_lowest_form_eV": {"r²SCAN": 1.23}}, {"form": "O", "atoms_between_sites": ["Si", "Si"], "Si_atom_farthest_off_a_site": {"height_A": -0.97, "neighbours_A": {"Co": [2.07, 2.46, 2.58], "Si": [2.2, 2.24], "Ti": [2.46]}, "next_atom_beyond_those_A": 2.68, "Voronoi_volume_A3": 11.9, "from_the_nearest_Si_site_A": 1.59, "moment_muB": 0.01}, "host_atoms_well_off_their_sites": 1, "over_the_lowest_form_eV": {"r²SCAN": 2.22}}], "main_hops": [{"hop": 1, "between_forms": ["K", "L"], "atoms_that_move_A": [["Si", 1.12], ["Si", 0.96]], "Si_at_the_top": {"height_A": -0.35, "neighbours_A": {"N": [1.74], "Co": [2.05]}, "next_atom_beyond_those_A": 2.38, "Voronoi_volume_A3": 11.0, "Bader_charge_e": 0.99, "moment_muB": 0.0}, "top_over_its_two_ends_eV": {"r²SCAN": [0.1, 0.01]}, "top_over_the_lowest_form_eV": {"r²SCAN": 0.81}}, {"hop": 2, "between_forms": ["L", "N"], "atoms_that_move_A": [["Si", 1.32]], "Si_at_the_top": {"height_A": -0.82, "neighbours_A": {"N": [1.97], "Co": [2.16, 2.41, 2.45], "Si": [2.34, 2.52, 2.58]}, "next_atom_beyond_those_A": 2.76, "Voronoi_volume_A3": 11.5, "Bader_charge_e": 0.75, "moment_muB": -0.01}, "top_over_its_two_ends_eV": {"r²SCAN": [0.71, 0.28]}, "top_over_the_lowest_form_eV": {"r²SCAN": 1.51}}, {"hop": 3, "between_forms": ["M", "A"], "atoms_that_move_A": [["Si", 2.25], ["Si", 1.98]], "Si_at_the_top": {"height_A": -0.39, "neighbours_A": {"N": [1.77], "Co": [2.1, 2.11], "Si": [2.29]}, "next_atom_beyond_those_A": 2.57, "Voronoi_volume_A3": 10.6, "Bader_charge_e": 1.21, "moment_muB": -0.0}, "top_over_its_two_ends_eV": {"r²SCAN": [1.01, 1.82]}, "top_over_the_lowest_form_eV": {"r²SCAN": 1.82}}, {"hop": 4, "between_forms": ["A", "N"], "atoms_that_move_A": [["Si", 2.13], ["Si", 1.79], ["Si", 1.62]], "Si_at_the_top": {"height_A": -1.7, "neighbours_A": {"Co": [2.08, 2.19, 2.2], "Si": [2.24, 2.37, 2.41]}, "next_atom_beyond_those_A": 2.73, "Voronoi_volume_A3": 11.5, "Bader_charge_e": 0.81, "moment_muB": -0.01}, "top_over_its_two_ends_eV": {"r²SCAN": [1.91, 0.68]}, "top_over_the_lowest_form_eV": {"r²SCAN": 1.91}}, {"hop": 5, "between_forms": ["M", "I"], "atoms_that_move_A": [["Si", 2.18], ["Si", 2.17]], "Si_at_the_top": {"height_A": -1.08, "neighbours_A": {"Co": [2.19, 2.22, 2.36], "N": [2.44], "Si": [2.44, 2.54], "Ti": [2.73]}, "next_atom_beyond_those_A": 2.76, "Voronoi_volume_A3": 12.3, "Bader_charge_e": 0.41, "moment_muB": 0.0}, "top_over_its_two_ends_eV": {"r²SCAN": [1.25, 1.75]}, "top_over_the_lowest_form_eV": {"r²SCAN": 2.06}}, {"hop": 6, "between_forms": ["K", "O"], "atoms_that_move_A": [["Si", 2.0], ["Si", 1.66]], "Si_at_the_top": {"height_A": -0.6, "neighbours_A": {"Co": [2.12, 2.21, 2.3], "Si": [2.24], "N": [2.25], "Ti": [2.51, 2.6]}, "next_atom_beyond_those_A": 2.73, "Voronoi_volume_A3": 11.5, "moment_muB": 0.0}, "top_over_its_two_ends_eV": {"r²SCAN": [1.54, 0.03]}, "top_over_the_lowest_form_eV": {"r²SCAN": 2.26}}, {"hop": 7, "between_forms": ["N", "O"], "atoms_that_move_A": [["Si", 1.76], ["Si", 1.17]], "Si_at_the_top": {"height_A": -0.78, "neighbours_A": {"Co": [2.05, 2.33], "Si": [2.26, 2.33], "Ti": [2.36], "N": [2.52]}, "next_atom_beyond_those_A": 2.71, "Voronoi_volume_A3": 11.8, "Bader_charge_e": 0.16, "moment_muB": 0.0}, "top_over_its_two_ends_eV": {"r²SCAN": [1.08, 0.09]}, "top_over_the_lowest_form_eV": {"r²SCAN": 2.31}}], "lowest_route_along_[100]": {"hops_in_a_repeat": 4, "repeat_A": {"[100]": 8.76, "[010]": 0.0}, "highest_hop": 7, "migration_barrier_eV": {"r²SCAN": 2.31, "PBEsol": 2.16, "RPBE": 1.92}}, "lowest_route_along_[010]": {"highest_hop": 5, "migration_barrier_eV": {"r²SCAN": 2.06, "PBEsol": 1.55, "RPBE": 1.59}}}], "result": {"in the perfect crystal": {"migration_barrier_eV": {"r²SCAN": 0.8, "PBEsol": 0.77, "RPBE": 0.69}}, "along [100]": {"migration_barrier_eV": {"r²SCAN": 2.31, "PBEsol": 2.16, "RPBE": 1.92}}, "along [010]": {"migration_barrier_eV": {"r²SCAN": 2.06, "PBEsol": 1.55, "RPBE": 1.59}}, "segregation_energy_eV_negative_if_bound": {"r²SCAN": -4.59, "PBEsol": -4.63, "RPBE": -4.23}, "easiest_top_over_the_lowest_state_in_the_perfect_crystal_eV": {"r²SCAN": -2.53, "PBEsol": -3.07, "RPBE": -2.65}, "easiest_direction_less_the_perfect_crystal_eV": {"r²SCAN": 1.26, "PBEsol": 0.79, "RPBE": 0.9}, "agreement": "The methods agree on the sign. In r²SCAN, PBEsol and RPBE the migration barrier is higher along the interface. They span 0.47 eV, or 37% of the largest.", "with_the_segregation_energy_counted": {"about": "That difference plus the segregation energy is the change in the activation energy of the flux that this defect carries, while it's dilute and in equilibrium with the perfect crystal. A strongly bound one soon fills its sites, and then gains less. Another defect may carry more.", "easiest_direction_less_the_perfect_crystal_eV": {"r²SCAN": -3.33, "PBEsol": -3.84, "RPBE": -3.34}, "agreement": "The methods agree on the sign. In r²SCAN, PBEsol and RPBE that flux has a lower activation energy along the interface. They span 0.51 eV, or 13% of the largest."}, "log10_rates": {"about": "The common logarithm of (kT/h) exp(−E/kT), per second, with that migration barrier as E. The prefactor is assumed, and entropies and correlation are left out, so it may be off by a few powers of ten. It's for a defect that is already there.", "at_100_C": {"easiest direction": {"r²SCAN": -14.9, "PBEsol": -8.0, "RPBE": -8.6, "spread": 6.9}, "perfect crystal": {"r²SCAN": 2.1, "PBEsol": 2.5, "RPBE": 3.6, "spread": 1.5}}, "at_400_C": {"easiest direction": {"r²SCAN": -2.3, "PBEsol": 1.5, "RPBE": 1.2, "spread": 3.8}, "perfect crystal": {"r²SCAN": 7.2, "PBEsol": 7.4, "RPBE": 8.0, "spread": 0.8}}}}, "structures": {"of": "the Si interstitial, at the interface, relaxed in r²SCAN", "cell_A": [[8.7644, 0.0, 0.0], [0.0, 8.7644, 0.0], [0.3739, -0.2169, 22.9423]], "interface_at_z_A": 11.47, "symbols": "Co Co Co Co Co Co Co Co Ti N Ti N Ti N Ti N Ti N Ti N Ti N Ti N Ti N Si Si Si Si Si Si Si Si Co Co Co Co Co Co Co Co Co Co Co Co Co Co Co Co Co Co Co Co Co Co Co Co Co Co Co Co Co Co Co Co Co Co Co Co Co Co Co Co Ti N Ti N Ti N Ti N Ti N Ti N Ti N Ti N Ti N Ti N Ti N Ti N Ti N Ti N Ti N Ti N Ti N Ti N Ti N Ti N Ti N Ti N Ti N Ti N Ti N Ti N Ti N Si Si Si Si Si Si Si Si Si Si Si Si Si Si Si Si Si Si Si Si Si Si Si Si Si Si Si Si Si Si Si Si Si Si Si Si Si Si Si Si Si", "lowest_form_A": [[0.65, 1.55, 21.66], [0.42, 5.92, 21.17], [5.05, 1.56, 21.61], [5.1, 5.92, 21.3], [1.95, 8.06, 22.34], [1.91, 3.78, 22.34], [6.36, 8.09, 22.39], [6.33, 3.73, 22.41], [1.51, 1.5, 19.15], [8.78, 0.05, 19.06], [1.55, 7.34, 19.14], [8.83, 5.88, 19.2], [1.54, 4.4, 19.21], [8.79, 2.94, 19.04], [7.35, 1.5, 19.69], [5.92, 0.06, 19.01], [7.33, 7.34, 19.23], [5.85, 5.88, 19.28], [7.34, 4.4, 19.21], [5.94, 2.94, 19.01], [4.46, 1.49, 19.3], [2.97, 0.06, 19.06], [4.41, 7.34, 19.05], [2.96, 5.87, 19.04], [4.43, 4.42, 19.06], [2.96, 2.93, 19.07], [8.55, 8.21, 21.55], [8.51, 3.62, 21.56], [4.18, 8.14, 21.56], [4.16, 3.7, 21.56], [2.82, 1.48, 22.14], [2.77, 5.88, 22.1], [7.2, 1.49, 22.33], [7.16, 5.87, 22.26], [8.15, 7.37, 0.66], [8.14, 3.04, 0.77], [3.75, 7.36, 0.66], [3.73, 3.02, 0.72], [2.49, 0.82, 1.59], [2.48, 5.21, 1.56], [6.88, 0.82, 1.6], [6.86, 5.22, 1.59], [0.29, 1.75, 2.88], [0.28, 6.13, 2.85], [4.67, 1.75, 2.87], [4.66, 6.13, 2.84], [1.56, 8.33, 3.75], [1.56, 3.96, 3.77], [5.94, 8.33, 3.75], [5.94, 3.95, 3.76], [8.14, 7.42, 5.04], [8.13, 3.04, 5.04], [3.74, 7.44, 5.02], [3.74, 3.04, 5.04], [2.47, 0.87, 5.93], [2.47, 5.25, 5.94], [6.86, 0.85, 5.94], [6.86, 5.25, 5.93], [0.29, 1.76, 7.21], [0.27, 6.16, 7.23], [4.68, 1.78, 7.22], [4.66, 6.21, 7.11], [1.53, 8.35, 8.11], [1.55, 3.98, 8.11], [5.96, 8.38, 8.13], [5.93, 3.98, 8.06], [8.16, 7.41, 9.5], [8.12, 3.04, 9.35], [3.73, 7.54, 9.33], [3.74, 2.99, 9.4], [2.42, 0.81, 10.26], [2.56, 5.22, 10.2], [6.89, 0.94, 10.51], [6.66, 5.22, 10.25], [5.99, 5.93, 12.75], [4.42, 4.35, 12.84], [5.92, 2.82, 12.73], [4.42, 1.46, 12.76], [5.88, -0.04, 12.7], [4.39, 7.29, 12.77], [2.9, 5.89, 12.74], [1.45, 4.42, 12.84], [2.84, 2.85, 12.31], [1.45, 1.45, 12.83], [2.98, 0.02, 12.66], [1.48, 7.28, 12.72], [8.82, 5.84, 12.12], [7.41, 4.42, 12.78], [8.81, 2.95, 12.73], [7.36, 1.41, 12.52], [8.84, -0.02, 12.26], [7.46, 7.29, 12.82], [4.42, 4.38, 14.87], [2.95, 2.93, 14.84], [4.41, 1.48, 14.82], [2.96, 0.01, 14.81], [4.44, 7.32, 14.85], [2.96, 5.85, 14.84], [1.49, 4.39, 14.83], [8.8, 2.92, 14.82], [1.5, 1.47, 14.82], [8.82, 0.01, 14.85], [1.48, 7.32, 14.89], [8.82, 5.85, 14.97], [7.37, 4.42, 14.84], [5.91, 2.92, 14.81], [7.38, 1.44, 14.8], [5.9, 0.01, 14.81], [7.4, 7.31, 14.85], [5.9, 5.85, 14.86], [2.98, 2.94, 17.02], [1.5, 1.48, 17.01], [2.98, 0.03, 16.98], [1.5, 7.33, 17.05], [2.95, 5.85, 16.97], [1.5, 4.4, 17.06], [8.78, 2.94, 17.0], [7.36, 1.48, 16.92], [8.78, 0.03, 17.04], [7.36, 7.32, 17.06], [8.81, 5.86, 17.09], [7.35, 4.41, 17.05], [5.91, 2.91, 16.97], [4.43, 1.49, 17.0], [5.92, 0.05, 16.98], [4.43, 7.33, 16.99], [5.9, 5.86, 16.99], [4.43, 4.39, 16.99], [0.27, 0.85, 0.77], [0.23, 5.26, 0.7], [4.62, 0.85, 0.76], [4.6, 5.26, 0.68], [1.62, 7.43, 1.51], [1.6, 3.06, 1.52], [6.0, 7.44, 1.53], [5.98, 3.07, 1.56], [8.19, 8.27, 2.9], [8.19, 3.91, 2.92], [3.8, 8.27, 2.89], [3.79, 3.9, 2.9], [2.43, 1.71, 3.71], [2.42, 6.09, 3.7], [6.81, 1.71, 3.72], [6.81, 6.1, 3.71], [0.24, 0.89, 5.08], [0.24, 5.28, 5.08], [4.62, 0.9, 5.08], [4.61, 5.28, 5.05], [1.6, 7.48, 5.9], [1.6, 3.09, 5.9], [6.01, 7.49, 5.88], [5.99, 3.1, 5.89], [8.18, 8.29, 7.3], [8.18, 3.93, 7.25], [3.8, 8.35, 7.25], [3.77, 3.92, 7.26], [2.42, 1.7, 8.08], [2.4, 6.15, 8.06], [6.84, 1.7, 8.06], [6.84, 6.15, 8.07], [0.24, 0.89, 9.57], [0.21, 5.24, 9.54], [4.64, 0.87, 9.65], [4.65, 5.57, 9.2], [1.63, 7.41, 10.32], [5.99, 7.49, 10.3], [5.98, 2.95, 10.06], [4.5, 4.41, 11.1], [1.5, 3.0, 10.18]], "top_of_the_easiest_route_A": [[0.65, 1.55, 21.66], [0.42, 5.92, 21.17], [5.05, 1.56, 21.61], [5.1, 5.92, 21.3], [1.95, 8.06, 22.34], [1.91, 3.78, 22.34], [6.36, 8.09, 22.39], [6.33, 3.73, 22.41], [1.51, 1.5, 19.15], [8.78, 0.05, 19.06], [1.55, 7.34, 19.14], [8.83, 5.88, 19.2], [1.54, 4.4, 19.21], [8.79, 2.94, 19.04], [7.35, 1.5, 19.69], [5.92, 0.06, 19.01], [7.33, 7.34, 19.23], [5.85, 5.88, 19.28], [7.34, 4.4, 19.21], [5.94, 2.94, 19.01], [4.46, 1.49, 19.3], [2.97, 0.06, 19.06], [4.41, 7.34, 19.05], [2.96, 5.87, 19.04], [4.43, 4.42, 19.06], [2.96, 2.93, 19.07], [8.55, 8.21, 21.55], [8.51, 3.62, 21.56], [4.18, 8.14, 21.56], [4.16, 3.7, 21.56], [2.82, 1.48, 22.14], [2.77, 5.88, 22.1], [7.2, 1.49, 22.33], [7.16, 5.87, 22.26], [8.13, 7.34, 0.66], [8.11, 3.01, 0.77], [3.72, 7.33, 0.66], [3.7, 2.99, 0.72], [2.45, 0.76, 1.59], [2.44, 5.15, 1.56], [6.84, 0.76, 1.6], [6.82, 5.16, 1.58], [0.22, 1.67, 2.88], [0.22, 6.05, 2.86], [4.6, 1.66, 2.88], [4.59, 6.04, 2.85], [1.49, 8.21, 3.75], [1.49, 3.83, 3.77], [5.87, 8.22, 3.76], [5.86, 3.83, 3.78], [8.03, 7.29, 5.02], [8.03, 2.91, 5.04], [3.66, 7.28, 5.03], [3.66, 2.9, 5.06], [2.37, 0.68, 5.93], [2.38, 5.07, 5.94], [6.74, 0.7, 5.93], [6.74, 5.07, 5.9], [0.16, 1.59, 7.2], [0.17, 5.97, 7.16], [4.53, 1.58, 7.24], [4.53, 5.97, 7.26], [1.41, 8.14, 8.09], [1.45, 3.78, 8.11], [5.83, 8.16, 8.1], [5.78, 3.81, 8.25], [8.07, 7.2, 9.27], [8.07, 2.93, 9.25], [3.41, 7.11, 9.47], [3.5, 2.77, 9.46], [2.21, 0.58, 10.24], [1.94, 4.87, 10.66], [7.28, 1.54, 11.04], [5.83, 6.19, 9.96], [5.94, 6.01, 12.28], [4.5, 4.51, 12.79], [5.94, 3.12, 12.82], [4.49, 1.56, 12.7], [5.95, 0.06, 12.82], [4.5, 7.39, 12.79], [3.1, 5.94, 12.75], [1.62, 4.5, 12.63], [3.01, 2.97, 12.27], [1.56, 1.56, 12.81], [3.03, 0.08, 12.67], [1.59, 7.4, 12.8], [8.86, 5.97, 12.76], [7.42, 4.53, 12.69], [8.92, 3.04, 12.69], [7.44, 1.56, 12.83], [8.93, 0.08, 12.41], [7.42, 7.39, 12.81], [4.48, 4.47, 14.87], [3.01, 3.01, 14.82], [4.45, 1.58, 14.81], [3.02, 0.08, 14.82], [4.5, 7.37, 14.9], [3.01, 5.93, 14.82], [1.58, 4.44, 14.84], [8.86, 3.02, 14.81], [1.56, 1.55, 14.83], [8.86, 0.08, 14.84], [1.54, 7.41, 14.87], [8.87, 5.92, 14.85], [7.38, 4.5, 14.85], [5.94, 3.0, 14.88], [7.44, 1.53, 14.8], [5.94, 0.09, 14.85], [7.39, 7.37, 14.87], [5.94, 5.93, 14.92], [3.0, 2.97, 17.02], [1.52, 1.52, 17.01], [3.0, 0.07, 16.98], [1.52, 7.37, 17.04], [2.98, 5.89, 16.96], [1.52, 4.43, 17.02], [8.82, 2.97, 17.01], [7.39, 1.52, 16.93], [8.81, 0.06, 17.05], [7.38, 7.36, 17.06], [8.83, 5.9, 17.01], [7.38, 4.44, 17.04], [5.93, 2.95, 16.99], [4.46, 1.52, 17.0], [5.94, 0.08, 16.98], [4.46, 7.36, 17.0], [5.93, 5.9, 17.06], [4.46, 4.43, 17.0], [0.24, 0.81, 0.77], [0.2, 5.23, 0.7], [4.59, 0.81, 0.76], [4.58, 5.22, 0.69], [1.58, 7.36, 1.5], [1.56, 3.0, 1.52], [5.96, 7.38, 1.53], [5.93, 3.0, 1.55], [8.12, 8.18, 2.9], [8.11, 3.82, 2.93], [3.73, 8.18, 2.9], [3.72, 3.81, 2.92], [2.36, 1.6, 3.72], [2.35, 5.97, 3.7], [6.73, 1.6, 3.72], [6.72, 5.98, 3.7], [0.14, 0.76, 5.07], [0.14, 5.14, 5.05], [4.52, 0.75, 5.09], [4.51, 5.14, 5.09], [1.5, 7.31, 5.87], [1.5, 2.93, 5.89], [5.87, 7.3, 5.88], [5.87, 2.93, 5.92], [8.07, 8.15, 7.22], [8.06, 3.77, 7.21], [3.64, 8.06, 7.27], [3.68, 3.74, 7.31], [2.27, 1.51, 8.04], [2.25, 5.92, 8.06], [6.67, 1.57, 8.08], [6.72, 5.95, 7.93], [0.03, 0.65, 9.59], [0.08, 5.11, 9.42], [4.25, 0.47, 9.38], [4.07, 4.94, 9.72], [1.35, 7.24, 10.36], [1.34, 2.68, 10.15], [6.46, 8.38, 10.27], [5.23, 2.24, 10.6], [6.69, 4.19, 10.39]]}, "notes_on_the_results": {"doubts": ["For the Si interstitial, at the interface: in r²SCAN, the cell without the defect is magnetic, which may be an artefact.", "For the Si interstitial, at the interface: the final single point at its lowest form is magnetic, which lowers it by 0.08 eV in r²SCAN, and it wasn't relaxed in that state.", "For the Si interstitial, at the interface: the final single point at its highest point along [100] is magnetic, which lowers it by 0.17 eV in r²SCAN, and it wasn't relaxed in that state.", "For the Si interstitial, at the interface: the final single point at its highest point along [010] is magnetic, which lowers it by 0.06 eV in r²SCAN, and it wasn't relaxed in that state.", "For the Si interstitial, in the perfect crystal: its lowest form has an atom on another element's site, and might come apart.", "r²SCAN gives CoSi moments here that are probably that functional's error, and which have moved its values at such interfaces by up to about 30%. So the other methods are the better guide."]}, "run_times": ["search for forms and paths on the learned potential PET-MAD (169 atoms): 12,789 s on 16 vCPUs (AMD EPYC).", "r²SCAN relaxations of forms, paths and saddles in the DFT code, 94 runs (129 to 169 atoms): 101 to 9,920 s each on 8 vCPUs (AMD EPYC, AMD EPYC 9755, Intel Xeon).", "search for forms and paths on the learned potential PET-MAD, 27 runs (129 to 169 atoms): 3 to 4,339 s each on 8 vCPUs (AMD EPYC, Intel Xeon).", "r²SCAN single point, with a search for lower electronic states, in the DFT code, 31 runs (129 to 433 atoms): 36 to 258 s each on one H100.", "PBEsol stresses of the perfect crystal, for its lattice, in the DFT code (8 atoms): 11 s on 16 vCPUs (AMD EPYC).", "PBEsol single point, with a search for lower electronic states, in the DFT code, 7 runs (129 to 169 atoms): 22 to 30 s each on one H100.", "RPBE stresses of the perfect crystal, for its lattice, in the DFT code (8 atoms): 11 s on 16 vCPUs (AMD EPYC).", "RPBE single point, with a search for lower electronic states, in the DFT code, 7 runs (129 to 169 atoms): 22 to 39 s each on one H100.", "r²SCAN single point, with a search for lower electronic states, in the DFT code, 2 runs (128 to 168 atoms): 32 to 214 s each on one H200.", "PBEsol single point, with a search for lower electronic states, in the DFT code, 2 runs (128 to 168 atoms): 23 to 26 s each on one H200.", "RPBE single point, with a search for lower electronic states, in the DFT code, 2 runs (128 to 168 atoms): 22 to 30 s each on one H200.", "r²SCAN relaxation (129 atoms): 127 s on 8 vCPUs (AMD EPYC).", "r²SCAN relaxation (433 atoms): 21 s on one H100."]}